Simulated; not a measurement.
{"formula": "La3PtGa5O14", "space_group": "P321", "property": "Raman spectrum", "method": {"name": "harmonic modes at Γ, from force constants, Born charges and Raman tensors by perturbation theory in r²SCAN, with Placzek's formula for a powder's areas at 532 nm and 300 K, off resonance", "program": "The DFT code, with our own scripts for the modes, their symmetries and their areas", "known_error": "In our tests on 40 insulators, half of 110 measured Raman lines were met within 1.4%, and nine in ten within 7%; the line of largest area was the one that is measured strongest in 8 of 10 crystals (whose spectra we took from memory), and no efficiency was set against a measured one."}, "notes": ["Strongest means of largest area. Widths aren't calculated, and a narrow line may stand taller.", "Only a few kinds of bond are examined in naming a mode's motion, so it may also stretch others.", "Polar modes are given at their transverse frequencies, with only the Raman area that is scattered within about 15 cm⁻¹ of those. Their longitudinal and oblique waves scatter at other frequencies, and are left out of the lines, the total and the shares.", "Stability away from Γ wasn't calculated.", "The values leave out spin–orbit coupling.", "The remaining notes are on the crystal's structure and ground state.", "In our tests on compounds of Rh, Ir, Pd, Pt or Au with oxygen or a halogen, the gap in r²SCAN was typically 30 to 50% narrower than HSE06's, which may itself be too wide.", "With spin–orbit coupling a gap in r²SCAN is usually too narrow, so it needn't be nearer the real one than the gap without."], "caution": "Some of these results are doubtful; see the notes after them.", "values": {"lines_allowed_by_symmetry": 32, "strongest_line_cm-1": 560, "strongest_line_percent_of_area": 11, "strongest_line_efficiency_1e-9_per_cm_per_sr": 58, "total_efficiency_1e-9_per_cm_per_sr": 530, "lines": [{"frequency_cm-1": 81, "symmetry": "E", "area_percent_of_strongest": 70, "kinetic_energy_and_motion": "La 41%, O 33%, Ga 21%"}, {"frequency_cm-1": 89, "symmetry": "E", "area_percent_of_strongest": 22, "kinetic_energy_and_motion": "La 66%, Ga 15%"}, {"frequency_cm-1": 105, "symmetry": "E", "area_percent_of_strongest": 31, "kinetic_energy_and_motion": "Ga 47%, O 22%, La 19%"}, {"frequency_cm-1": 109, "symmetry": "E", "area_percent_of_strongest": 10, "kinetic_energy_and_motion": "La 51%, Ga 29%, O 20%"}, {"frequency_cm-1": 110, "symmetry": "A1", "area_percent_of_strongest": 24, "kinetic_energy_and_motion": "La 88%"}, {"frequency_cm-1": 134, "symmetry": "E", "area_percent_of_strongest": 53, "kinetic_energy_and_motion": "O 31%, La 26%, Ga 25%"}, {"frequency_cm-1": 172, "symmetry": "E", "area_percent_of_strongest": 37, "kinetic_energy_and_motion": "La 39%, O 29%, Ga 22%"}, {"frequency_cm-1": 173, "symmetry": "A1", "area_percent_of_strongest": 2, "kinetic_energy_and_motion": "Ga 69%, O 31%"}, {"frequency_cm-1": 179, "symmetry": "E", "area_percent_of_strongest": 26, "kinetic_energy_and_motion": "O 44%, Ga 39%"}, {"frequency_cm-1": 210, "symmetry": "A1", "area_percent_of_strongest": "<1", "kinetic_energy_and_motion": "Ga 62%, O 30%"}, {"frequency_cm-1": 228, "symmetry": "A1", "area_percent_of_strongest": 26, "kinetic_energy_and_motion": "O 97%"}, {"frequency_cm-1": 230, "symmetry": "E", "area_percent_of_strongest": 51, "kinetic_energy_and_motion": "O 75%, Ga 22%"}, {"frequency_cm-1": 237, "symmetry": "E", "area_percent_of_strongest": 17, "kinetic_energy_and_motion": "O 57%, Ga 41%"}, {"frequency_cm-1": 249, "symmetry": "E", "area_percent_of_strongest": 10, "kinetic_energy_and_motion": "Ga 58%, O 33%"}, {"frequency_cm-1": 284, "symmetry": "E", "area_percent_of_strongest": 14, "kinetic_energy_and_motion": "O 50%, Ga 41%"}, {"frequency_cm-1": 296, "symmetry": "E", "area_percent_of_strongest": 64, "kinetic_energy_and_motion": "O 89%"}, {"frequency_cm-1": 308, "symmetry": "E", "area_percent_of_strongest": 3, "kinetic_energy_and_motion": "O 79%, Ga 20%"}, {"frequency_cm-1": 324, "symmetry": "A1", "area_percent_of_strongest": 45, "kinetic_energy_and_motion": "O 76%, Ga 22%"}, {"frequency_cm-1": 358, "symmetry": "E", "area_percent_of_strongest": 29, "kinetic_energy_and_motion": "O 87%"}, {"frequency_cm-1": 464, "symmetry": "E", "area_percent_of_strongest": 11, "kinetic_energy_and_motion": "O 86%"}, {"frequency_cm-1": 477, "symmetry": "E", "area_percent_of_strongest": 30, "kinetic_energy_and_motion": "O 84%, Ga 16%; stretches Ga–O"}, {"frequency_cm-1": 500, "symmetry": "E", "area_percent_of_strongest": 13, "kinetic_energy_and_motion": "O 90%"}, {"frequency_cm-1": 507, "symmetry": "A1", "area_percent_of_strongest": 52, "kinetic_energy_and_motion": "O 81%, Ga 19%; stretches Ga–O"}, {"frequency_cm-1": 556, "symmetry": "E", "area_percent_of_strongest": 37, "kinetic_energy_and_motion": "O 89%"}, {"frequency_cm-1": 560, "symmetry": "A1", "area_percent_of_strongest": 100, "kinetic_energy_and_motion": "O 98%"}, {"frequency_cm-1": 633, "symmetry": "E", "area_percent_of_strongest": 14, "kinetic_energy_and_motion": "O 92%; stretches Ga–O"}, {"frequency_cm-1": 655, "symmetry": "E", "area_percent_of_strongest": 12, "kinetic_energy_and_motion": "O 91%; stretches Ga–O"}, {"frequency_cm-1": 658, "symmetry": "A1", "area_percent_of_strongest": 67, "kinetic_energy_and_motion": "O 91%; stretches Ga–O"}, {"frequency_cm-1": 703, "symmetry": "A1", "area_percent_of_strongest": 2, "kinetic_energy_and_motion": "O 97%; stretches Ga–O"}, {"frequency_cm-1": 714, "symmetry": "E", "area_percent_of_strongest": 21, "kinetic_energy_and_motion": "O 89%; stretches Ga–O"}, {"frequency_cm-1": 728, "symmetry": "E", "area_percent_of_strongest": 10, "kinetic_energy_and_motion": "O 95%; stretches Ga–O"}, {"frequency_cm-1": 763, "symmetry": "A1", "area_percent_of_strongest": 3, "kinetic_energy_and_motion": "O 95%; stretches Ga–O"}], "optical_modes_by_where_symmetry_allows_them": {"Raman": "10A1", "infrared": "12A2", "Raman and infrared": "22E"}, "mean_electronic_permittivity": 4.1}, "structure": {"cell": {"a": 8.234, "c": 5.187}, "sites": [["La", "3e", 0.422, 0, 0], ["Pt", "1a", 0, 0, 0], ["Ga", "2d", "1/3", "2/3", 0.4696], ["Ga", "3f", 0.7567, 0, 0.5], ["O", "2d", "1/3", "2/3", 0.8179], ["O", "6g", 0.0833, 0.2217, 0.7605], ["O", "6g", 0.1472, 0.6893, 0.3044]], "relaxed_in": "r²SCAN", "starting_structure": "a guess, made by putting other elements into another crystal's structure, and relaxing or resizing it with learned potentials"}, "ground_state": {"method": "r²SCAN", "program": "dft", "energy_above_hull_meV_per_atom": 0, "magnetic_order": "none"}, "notes_on_the_results": {"notes": ["The line at 81 cm⁻¹ is 70% as strong as the strongest, so the calculation's error could make them change places.", "In the vibration at 560 cm⁻¹, with the largest move of an atom taken as 0.1 Å, the first-order changes of length include −0.02 to +0.03 Å for Ga–O (1.81 to 1.87 Å long, and changing most at 1.83), +0.07 Å for Pt–O (2.02 Å long) and −0.09 to 0.00 Å for La–O (2.42 to 2.89 Å long, and changing most at 2.42).", "For the three strongest lines, the sites with at least 15% of the kinetic energy are: O2 (95%) in the A1 line at 560 cm⁻¹; La (41%) and O2 (25%) in the E line at 81 cm⁻¹; O1 (82%) in the A1 line at 658 cm⁻¹. An element's sites are numbered in the structure's order.", "With a least direct gap of only 2.89 eV in r²SCAN, the Raman strengths are rough, and in our test a gap of 1.2 eV gave ZnO the wrong strongest line. They grow fast as a gap narrows, so any error in the gap shows in them, and a laser of 2.33 eV that is near the real gap, or above it, gives other strengths, by resonance.", "The lowest frequency is too near zero to tell whether the crystal would distort, since for such a vibration a real one under 27 cm⁻¹ can't be told from an imaginary one.", "An imaginary mode, A2 at 14i cm⁻¹, isn't Raman-active, and so isn't among the lines."]}, "run_times": {"this_property": ["r²SCAN DFPT Γ-point phonons, permittivity and Born charges with their ground state (23 atoms, 72 k-points, further k-points of its own for the field's response): 89 s on 16 vCPUs (AMD EPYC).", "r²SCAN DFPT Raman tensors and χ⁽²⁾ with their ground state (23 atoms, 45 k-points, further k-points of its own for the field's response): 97 s on 16 vCPUs (AMD EPYC).", "Together these used 50 vCPU-minutes."]}}